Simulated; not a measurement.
{"formula": "Ga4CO4", "space_group": "Cmc2_1", "property": "effective masses", "method": {"name": "r²SCAN without spin–orbit coupling or phonons, as the bare bands' conductivity masses, averaged over each edge's carriers at 300 K", "program": "The DFT code and BoltzTraP2 26.3.1", "known_error": "We have no test on bands as narrow as its holes', whose masses depend strongly on the functional, and whose real carriers often hop as small polarons, while in our tests the electrons' masses of 12 semiconductors were 8% off HSE06's."}, "notes": ["A carrier's mass is the harmonic mean over directions.", "The distance to the next band is the least at one k-point, among the states within 0.1 eV of the edge.", "The remaining notes are on the crystal's structure and ground state.", "The gap in r²SCAN is typically 20 to 30% too narrow, by our tests."], "values": {"electron_mass_mₑ": 0.3, "electron_masses_by_direction_mₑ": {"along c": 0.29, "along a": 0.29, "along b": 0.3}, "electron_density_of_states_mass_mₑ": 0.29, "effective_density_of_conduction_states_at_300_K_per_cm3": 3.9e+18, "conduction_bottom_at": "Γ", "distance_to_the_next_conduction_band_eV": 2.22, "hole_mass_mₑ": 5.5, "hole_masses_by_direction_mₑ": {"along b": 5.3, "along c": 5.6, "along a": 5.7}, "hole_density_of_states_mass_mₑ": 11, "effective_density_of_valence_states_at_300_K_per_cm3": 9.4e+20, "valence_top_at": "Γ", "distance_to_the_next_valence_band_eV": 0.0}, "structure": {"cell": {"a": 5.952, "b": 8.778, "c": 9.356}, "sites": [["Ga", "4a", 0, 0.061, 0], ["Ga", "4a", 0, 0.3967, 0.0773], ["Ga", "8b", 0.2346, 0.3302, 0.7834], ["C", "4a", 0, 0.1967, 0.1688], ["O", "4a", 0, 0.1886, 0.8351], ["O", "4a", 0, 0.436, 0.6932], ["O", "8b", 0.2436, 0.069, 0.4615]], "relaxed_in": "r²SCAN", "starting_structure": "a guess, made by putting other elements into another crystal's structure, and relaxing or resizing it with learned potentials"}, "ground_state": {"method": "r²SCAN", "program": "dft", "energy_above_hull_meV_per_atom": 62, "magnetic_order": "none"}, "run_times": {"this_property": ["r²SCAN single point with band energies, 6 runs (18 atoms, 48 k-points): from 11 s (bands at 55 k-points) to 48 s (bands at 320 k-points) on 16 vCPUs (AMD EPYC), summing to 3.0 min.", "BoltzTraP2, band interpolation and Boltzmann transport (18 atoms, 6 bands, 649 irreducible k-points): 22 s on 4 vCPUs (AMD EPYC).", "Together these used 49 vCPU-minutes."]}}